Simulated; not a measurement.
{"material": "C2/m SrBi₂O₄(100) on F-43m BeS(110)", "family": "junctions of semiconductors and insulators", "design": {"substrate": "BeS", "film": "SrBi2O4", "fit": 1}, "method": "One abrupt interface between two stoichiometric slabs in vacuum, at 0 K, with the film strained to the substrate. Indices are on the axes of each space group's standard setting. Each crystal was relaxed beforehand in r²SCAN+rVV10 in VASP. The learned potential PET-MAD ranked its faces and endings, and with D3 chose the arrangement, and but for magnetic metals and some other magnets set the film's thinning and inner displacements and each slab's far face, which DFT holds as they are. r²SCAN+rVV10 in our DFT code (PAW, 480 eV, dipole correction) relaxed up to 6 Å on each side of the interface, and the same atoms of each slab alone, for up to three pairs of endings. The values are those of the pair with the highest work of separation less the cost of its two cuts, which is the potential's less what the bare slabs gain in DFT. Band edges are those of the unstrained bulk crystals in HSE06, plus any spin–orbit shift from r²SCAN in VASP, lined up by the atoms' potentials in each slab's middle, and followed to the interface along any field there.", "check_against_measurements": {"summary": "The valence offsets were compared with published measurements on 103 pairs, whatever face was measured, and the conduction offsets on 40, many of them derived from measured gaps. They were 0.91 and 0.93 eV off (root mean square). Half of the valence offsets were within 0.38 eV, but 19 missed by over 1 eV, and the worst by 3.9 eV. Sorted afterwards, those with a face that is said to be made neutral by a partly filled plane, or with a warning of a field, did no better than predicting no change, and those with a gap of over 6 eV were about 1.2 eV off. The work and the dipole are unchecked. About a fifth of the library was added after this comparison: most of its magnets, ordered alloys and semimetals, every crystal of over 24 atoms, and those with Pr, Nd or a noble gas.", "properties": {"valence offset": {"bar": "missed, with a mean error in a change of 0.92 eV, against a bar of 0.35 and 1.76 for predicting no change", "least_change_taken_as_resolved": "0.95 eV"}, "conduction offset": {"bar": "missed, with a mean error in a change of 0.70 eV, against a bar of 0.35 and 1.42 for predicting no change", "least_change_taken_as_resolved": "0.95 eV"}}}, "known_limit": "Our DFT code often warns that a k-mesh, which is shifted off Γ, lacks the crystal's symmetry. For 107 bulk crystals with that warning, the HSE06 gaps were within 0.1 eV of VASP's. Its effect on the slabs is untested.", "warnings": ["Nothing tests how far the two crystals would react in time, or whether this interface could be grown. Other faces, endings or oxygen contents can give very different values."], "caution": "Some of these results are doubtful; see the notes after them.", "substrate": {"formula": "BeS", "space_group": "F-43m", "lattice_lengths_A": [4.865, 4.865, 4.865], "face": "(110)", "cells_in_the_ending": 1, "outer_planes_before_relaxing": "BeS, BeS at 1.7 Å", "on_the_relaxed_bare_face": "each element's outermost atom lies at a depth of 0.0 Å for S and 0.5 Å for Be", "hse06_gap_eV": 4.08, "r2scan_rvv10_gap_without_spin_orbit_coupling_eV": 3.53, "spin_orbit_coupling_included": false, "bare_ionisation_energy_eV": 7.18, "bare_electron_affinity_eV": 3.1}, "film": {"formula": "SrBi2O4", "space_group": "C2/m", "lattice_lengths_A": [19.207, 4.337, 6.036], "face": "(100)", "cells_in_the_ending": 1, "outer_planes_before_relaxing": "BiO₂, Bi at 0.4 Å, O at 1.9 Å, O at 2.5 Å", "on_the_relaxed_bare_face": "each element's outermost atom lies at a depth of 0.0 Å for Bi, 0.3 Å for O and 3.1 Å for Sr", "note": "The lattice lengths are the unstrained crystal's, and the bare levels the strained film's.", "hse06_gap_eV": 3.53, "r2scan_rvv10_gap_without_spin_orbit_coupling_eV": 2.99, "spin_orbit_coupling_included": true, "bare_ionisation_energy_eV": 5.38, "bare_electron_affinity_eV": 1.85}, "fit": "2 cells of SrBi₂O₄(100) on 3 of BeS(110), with [001] along [1-1-2], in 50.2 Å² and 122 atoms; the film is strained by −1.3% and −2.9% in the plane and +1.7% along its normal", "values": {"valence_offset_eV": -0.64, "conduction_offset_eV": -1.18, "work_of_separation_J_per_m2": 0.45, "shortest_distance_across_A": 1.56, "interface_dipole_eV": -2.43, "alignment": "staggered (type II), with the lower conduction edge in SrBi₂O₄ and the higher valence edge in BeS"}, "standard_errors": {}, "definitions": {"valence_offset_eV": "The film's valence edge less the substrate's.", "conduction_offset_eV": "The film's conduction edge less the substrate's.", "work_of_separation_J_per_m2": "The energy to part the interface into two relaxed slabs, with the film still strained.", "shortest_distance_across_A": "The shortest distance between an atom of the substrate and one of the film.", "interface_dipole_eV": "How far joining raises the film's levels against the substrate's, from where a common vacuum level puts them."}, "search": ["the learned potential PET-MAD, with D3's dispersion, relaxed 32 placings, and has a work of separation of 0.52 J/m² for this one", "BeS ends, before relaxing and in one cell of its face, in BeS, BeS at 1.7 Å", "SrBi₂O₄ ends, before relaxing and in one cell of its face, in BiO₂, Bi at 0.4 Å, O at 1.9 Å, O at 2.5 Å"], "other_endings": [], "bonding": "shortest distance across 1.56 Å (O–Be, the film's atom first); contacts within 1.17 times their covalent radii and 0.7 Å of both atoms' shortest: O–Be 2.0 per nm² at 1.56 Å", "structure": {"cell_A": [[3.44, 4.865, 0.0], [-6.88, 4.865, 0.0], [0.0, 0.0, 50.4]], "symbols": "Be S Be S Be S Be S Be S Be S Be S Be S Be S Be S Be S Be S Be S Be S Be S Be S Be S Be S Be S Be S Be S Be S Be S Be S Be S Be S Be S Be S Be S Be S Be S Be S Be S Bi O O Bi O O Sr Sr O O Bi O O Bi Bi O O Bi O O Sr Sr O O Bi O O Bi Bi O O Bi O O Sr Sr O O Bi O O Bi Bi O O Bi O O Sr Sr O O Bi O O Bi", "substrate_atoms": 66, "positions_from_the_learned_potential_A": [[-3.44, 4.53, 7.43], [-1.72, 8.45, 6.93], [-1.72, 7.3, 8.68], [-3.44, 6.08, 8.74], [-3.44, 4.86, 10.47], [-1.72, 8.51, 10.44], [-1.72, 7.3, 12.16], [-3.44, 6.08, 12.16], [-3.44, 4.86, 13.88], [-1.72, 8.51, 13.88], [-1.72, 7.3, 15.6], [-3.44, 6.08, 15.6], [-3.44, 4.86, 17.32], [-5.16, 3.65, 17.32], [-1.72, 7.3, 19.04], [-3.44, 6.08, 19.04], [-3.44, 4.85, 20.73], [-1.72, 8.51, 20.76], [-1.69, 7.27, 22.48], [-3.44, 6.08, 22.46], [-3.42, 4.49, 23.74], [-1.73, 8.48, 24.23], [-3.44, 9.39, 7.43], [1.72, 3.59, 6.93], [-5.16, 7.3, 8.68], [0.0, 1.22, 8.74], [-3.44, 9.73, 10.47], [1.72, 3.64, 10.44], [-5.16, 7.3, 12.16], [0.0, 1.22, 12.16], [-6.88, 4.86, 13.88], [1.72, 3.65, 13.88], [-5.16, 7.3, 15.6], [0.0, 1.22, 15.6], [-6.88, 4.86, 17.32], [1.72, 3.65, 17.32], [-5.16, 7.3, 19.04], [0.0, 1.22, 19.04], [0.0, 0.0, 20.73], [1.72, 3.66, 20.75], [1.72, 2.46, 22.47], [0.01, 1.26, 22.43], [-3.42, 9.44, 23.71], [1.76, 3.66, 24.15], [-0.0, 4.53, 7.43], [-1.72, 3.59, 6.93], [-1.72, 2.43, 8.68], [0.0, 6.08, 8.74], [0.0, 4.86, 10.47], [-1.72, 3.64, 10.44], [-1.72, 2.43, 12.16], [0.0, 6.08, 12.16], [0.0, 4.86, 13.88], [-1.72, 3.65, 13.88], [-1.72, 2.43, 15.6], [0.0, 6.08, 15.6], [0.0, 4.86, 17.32], [-1.72, 3.65, 17.32], [-1.72, 2.43, 19.04], [0.0, 6.08, 19.04], [-0.01, 4.87, 20.79], [-1.73, 3.64, 20.76], [-1.76, 2.42, 22.49], [-0.01, 6.05, 22.54], [-0.05, 4.88, 24.43], [-1.73, 3.55, 24.21], [-3.4, 4.53, 43.47], [-2.06, 2.76, 43.11], [-1.18, 7.66, 43.14], [0.12, 5.85, 42.96], [-2.97, 5.14, 41.57], [-3.25, 8.39, 40.95], [-1.85, 3.06, 40.38], [-1.96, 6.57, 39.75], [-4.0, 3.67, 39.18], [-0.84, 4.51, 38.58], [-3.92, 3.77, 37.16], [-2.63, 1.97, 36.93], [-1.75, 6.86, 37.0], [-3.87, 7.52, 36.66], [-2.05, 2.78, 33.74], [-4.17, 3.45, 33.41], [0.15, 5.91, 33.47], [-1.99, 6.53, 33.24], [-5.08, 5.8, 31.82], [-1.96, 6.61, 31.21], [-3.94, 3.69, 30.66], [-0.57, 4.82, 30.06], [-2.7, 1.91, 29.47], [-2.38, 4.64, 28.21], [-6.09, 4.4, 27.49], [-1.21, 7.41, 27.51], [-0.18, 5.4, 25.87], [-2.28, 5.89, 26.52], [0.04, 2.09, 43.47], [-5.5, 5.2, 43.11], [2.26, 5.23, 43.14], [-3.32, 8.28, 42.96], [0.47, 2.7, 41.57], [0.19, 5.96, 40.95], [-5.29, 5.49, 40.38], [1.48, 4.13, 39.75], [-0.56, 1.24, 39.18], [-4.28, 6.94, 38.58], [-0.48, 1.34, 37.16], [-6.07, 4.4, 36.93], [1.69, 4.43, 37.0], [-0.43, 5.09, 36.66], [-5.49, 5.22, 33.74], [-0.73, 1.01, 33.41], [-3.29, 8.34, 33.47], [1.45, 4.1, 33.24], [-1.64, 3.36, 31.82], [1.55, 4.21, 31.24], [-0.54, 1.31, 30.64], [-4.1, 7.32, 30.08], [-6.01, 4.38, 29.51], [0.43, 2.79, 28.94], [-2.46, 2.32, 27.48], [2.07, 5.03, 27.6], [-3.84, 7.43, 27.44], [1.0, 3.32, 27.0]], "relaxed_positions_A": [[-3.44, 4.53, 7.43], [-1.72, 8.45, 6.93], [-1.72, 7.3, 8.68], [-3.44, 6.08, 8.74], [-3.44, 4.86, 10.47], [-1.72, 8.51, 10.44], [-1.72, 7.3, 12.16], [-3.44, 6.08, 12.16], [-3.44, 4.86, 13.88], [-1.72, 8.51, 13.88], [-1.72, 7.3, 15.6], [-3.44, 6.08, 15.6], [-3.44, 4.86, 17.32], [-5.16, 3.65, 17.32], [-1.72, 7.3, 19.04], [-3.44, 6.08, 19.04], [-3.43, 4.85, 20.73], [-1.72, 8.5, 20.76], [-1.68, 7.27, 22.5], [-3.43, 6.08, 22.47], [-3.41, 4.51, 23.76], [-1.72, 8.49, 24.25], [-3.44, 9.39, 7.43], [1.72, 3.59, 6.93], [-5.16, 7.3, 8.68], [0.0, 1.22, 8.74], [-3.44, 9.73, 10.47], [1.72, 3.64, 10.44], [-5.16, 7.3, 12.16], [0.0, 1.22, 12.16], [-6.88, 4.86, 13.88], [1.72, 3.65, 13.88], [-5.16, 7.3, 15.6], [0.0, 1.22, 15.6], [-6.88, 4.86, 17.32], [1.72, 3.65, 17.32], [-5.16, 7.3, 19.04], [0.0, 1.22, 19.04], [0.01, -0.0, 20.73], [1.72, 3.66, 20.75], [1.73, 2.46, 22.49], [0.01, 1.26, 22.44], [-3.41, 9.45, 23.73], [1.77, 3.67, 24.17], [-0.0, 4.53, 7.43], [-1.72, 3.59, 6.93], [-1.72, 2.43, 8.68], [0.0, 6.08, 8.74], [0.0, 4.86, 10.47], [-1.72, 3.64, 10.44], [-1.72, 2.43, 12.16], [0.0, 6.08, 12.16], [0.0, 4.86, 13.88], [-1.72, 3.65, 13.88], [-1.72, 2.43, 15.6], [0.0, 6.08, 15.6], [0.0, 4.86, 17.32], [-1.72, 3.65, 17.32], [-1.72, 2.43, 19.04], [0.0, 6.08, 19.04], [-0.01, 4.87, 20.8], [-1.72, 3.64, 20.76], [-1.76, 2.42, 22.5], [-0.01, 6.06, 22.55], [-0.05, 4.88, 24.45], [-1.73, 3.55, 24.23], [-3.4, 4.52, 43.49], [-2.06, 2.75, 43.13], [-1.18, 7.65, 43.16], [0.12, 5.84, 42.98], [-2.97, 5.13, 41.59], [-3.25, 8.38, 40.97], [-1.86, 3.05, 40.41], [-1.96, 6.56, 39.77], [-4.01, 3.66, 39.2], [-0.84, 4.5, 38.6], [-3.93, 3.76, 37.18], [-2.63, 1.96, 36.95], [-1.76, 6.85, 37.02], [-3.87, 7.51, 36.68], [-2.05, 2.78, 33.77], [-4.17, 3.44, 33.43], [0.14, 5.9, 33.5], [-2.0, 6.52, 33.27], [-5.08, 5.79, 31.84], [-1.96, 6.6, 31.23], [-3.94, 3.67, 30.66], [-0.58, 4.81, 30.07], [-2.7, 1.9, 29.49], [-2.38, 4.63, 28.25], [-6.1, 4.38, 27.51], [-1.21, 7.41, 27.54], [-0.18, 5.4, 25.92], [-2.28, 5.88, 26.56], [0.04, 2.09, 43.49], [-5.5, 5.19, 43.13], [2.26, 5.22, 43.16], [-3.32, 8.27, 42.98], [0.47, 2.69, 41.59], [0.19, 5.95, 40.97], [-5.3, 5.48, 40.41], [1.48, 4.13, 39.77], [-0.57, 1.23, 39.2], [-4.28, 6.93, 38.6], [-0.49, 1.33, 37.18], [-6.07, 4.39, 36.95], [1.68, 4.42, 37.02], [-0.43, 5.08, 36.68], [-5.49, 5.21, 33.77], [-0.73, 1.0, 33.43], [-3.3, 8.33, 33.5], [1.44, 4.09, 33.27], [-1.64, 3.35, 31.84], [1.54, 4.2, 31.27], [-0.55, 1.3, 30.65], [-4.11, 7.32, 30.08], [-6.01, 4.38, 29.53], [0.42, 2.78, 28.96], [-2.46, 2.3, 27.5], [2.06, 5.02, 27.64], [-3.85, 7.43, 27.48], [1.0, 3.31, 27.02]], "largest_force_eV_per_A": 0.045}, "notes_on_the_results": {"warnings": ["The joined cell has rearranged, moving an atom of O in SrBi₂O₄ by 1.4 Å, and another search could end elsewhere."]}, "run_times": ["structure search with the learned potential PET-MAD and D3 (122 atoms): 212 s on 16 vCPUs (AMD EPYC).", "r²SCAN+rVV10 potentials and edges of a bulk crystal in our DFT code, 2 runs (2 to 14 atoms): 4 to 9 s each on 16 vCPUs (AMD EPYC).", "HSE06 band edges of a bulk crystal in our DFT code, 2 runs (2 to 14 atoms): 6 to 13 s each on 16 vCPUs (AMD EPYC).", "r²SCAN+rVV10 relaxation of a slab in our DFT code, 3 runs (56 to 122 atoms): 42 to 286 s each on 16 vCPUs (AMD EPYC, Intel Xeon).", "r²SCAN+rVV10 single point of a slab in our DFT code, 3 runs (56 to 122 atoms): 31 to 143 s each on 16 vCPUs (AMD EPYC, Intel Xeon)."]}